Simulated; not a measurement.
{"property": "ideal shear strength", "host": "AuSn", "host_structure": "NiAs-type", "load": "shear on (0 0 0 1) along [1 -1 0 0]", "series": ["Ideal strengths of NiAs-type AuSn", "The ideal strength of NiAs-type crystals in shear on (0 0 0 1) along [1 -1 0 0]"], "definition": "The crystal's (0 0 0 1) planes, whose normal is z, are sheared evenly towards [1 -1 0 0], which is x, with its atoms and the other five stresses relaxed. The ideal strength is the first peak of the true stress against the engineering strain, along a path that keeps the cell's periodicity and the symmetry that the load leaves. It is an upper bound for a crystal with no defects, and real ones usually fail far below it.", "method": "r²SCAN, PBEsol and RPBE each relaxed the crystal and followed its own path, in VASP 6.6.1 (a patched build), in a cell of 4 atoms with 2,304 k-points and Methfessel–Paxton smearing of 0.2 eV. All values are from plane waves to 600 eV and the PAW datasets Au_sv_GW and Sn_d_GW. Stresses were corrected for the basis's Pulay stress. An optimiser of ours relaxed whatever the load's symmetry leaves free, until what was left should change the stress by about 1% or 0.02 GPa, though a point, even the peak, can be some 6% high where the crystal is about to give way. The highest point was then nudged, within that symmetry, and relaxed again more tightly. A fall of under 2% or 0.12 GPa isn't counted as a peak. The peak is the highest calculated point, so its strain can be off by half a step, and its stress can be about 2% low. The runs had no spin. r²SCAN's path was tested near its highest stress, and further back if it was unstable there. The test took the phonons by finite displacements (Phonopy), at the 3 wavevectors of a supercell of 12 atoms with 224 k-points, and long waves in every direction from the elastic constants under that stress. It misses instabilities at other wavevectors, and any that has healed by that strain. Wavevectors are in the conventional cell's reciprocal vectors. There is no spin–orbit coupling, zero-point motion or temperature.", "known_errors": "On the cases calculated so far, the main method missed its check against published measurements, most of them taken from abstracts or at second hand: a crystal's lowest limit in shear differed from the stress at an indenter's first pop-in by 38% (1.9 GPa) at the median of 22 crystals, and was the higher in 12, and the order was right in 83% of the pairs whose measurements differ by over 30%. In a sample of cases, a finer k-mesh with less smearing moved most peaks by under 1%, but several metals' by up to 7%. Where a curve pauses, the mesh can also decide whether that pause counts as the first peak, and so change the value severalfold. Single points in a second code, our DFT code, on the same structures gave most peak stresses within 2%, and all over 1 GPa within 6%. A metal's first slope is less certain than its peak. ", "peak_stress_GPa": {"r2SCAN": 2.69, "PBEsol": 3.37, "RPBE": 2.11}, "agreement": "The methods span 1.26 GPa, or 46% of their mean size.", "strain_at_the_peak_percent": {"r2SCAN": 13.0, "PBEsol": 14.0, "RPBE": 13.1}, "how_the_path_ends": {"r2SCAN, PBEsol and RPBE": "The stress passes through a smooth peak."}, "earlier_instability": "In r²SCAN no tested phonon or long wave is clearly unstable at a strain of 12.2%, where the stress is 99% of its highest.", "peak_stress_over_modulus_under_this_load_r2SCAN": 0.098, "unstrained_crystal": {"space_group": "P6_3/mmc (194)", "conventional_cell_to_which_the_indices_refer": {"r2SCAN": {"a_ang": 4.357, "c_ang": 5.607, "gamma": 120.0}, "PBEsol": {"a_ang": 4.333, "c_ang": 5.552, "gamma": 120.0}, "RPBE": {"a_ang": 4.461, "c_ang": 5.725, "gamma": 120.0}}, "modulus_under_this_load_from_the_elastic_constants_r2SCAN_GPa": 27.6, "the_same_from_a_parabola_through_the_path's_first_three_points_r2SCAN_GPa": 27.9, "structure_r2SCAN": {"cell_ang": [[3.773, 2.179, 0.0], [-3.773, 2.179, 0.0], [0.0, 0.0, 5.607]], "atoms_ang": ["Au 0.000 0.000 0.000", "Au 0.000 0.000 2.803", "Sn -1.258 2.179 1.402", "Sn 1.258 2.179 4.205"]}}, "path_r2SCAN": {"columns": ["strain_percent", "stress_GPa", "energy_meV_per_atom", "volume_change_percent", "strain_along_z_percent", "the_Au–Sn_bond_that_stretches_most_ang"], "rows": ["0.0 | 0.0 | 0.0 | 0.0 | 0.0 | 2.88", "1.4 | 0.39 | 0.4 | 0.0 | 0.0 | 2.897", "3.5 | 0.94 | 2.4 | 0.1 | 0.0 | 2.925", "7.0 | 1.74 | 9.2 | 0.3 | 0.1 | 2.983", "10.5 | 2.44 | 19.7 | 0.7 | 0.4 | 3.059", "12.2 | 2.66 | 26.2 | 1.0 | 0.6 | 3.107", "13.0 | 2.69 | 29.3 | 1.1 | 0.6 | 3.134", "14.0 | 2.65 | 32.9 | 1.3 | 0.7 | 3.168", "17.5 | 2.1 | 45.0 | 2.2 | 0.8 | 3.309"]}, "tests_of_stability_r2SCAN": {"columns": ["strain_percent", "lowest_phonon", "stiffness_of_the_softest_long_wave_GPa"], "rows": ["12.2 | 0.84 THz at q = (0.667, -0.333, 0) | 7.2"]}, "path_PBEsol_strain_percent_and_stress_GPa": "0.0 0.0; 1.4 0.43; 3.5 1.04; 7.0 1.94; 10.5 2.83; 12.2 3.18; 14.0 3.37; 15.8 3.31; 17.5 3.1", "path_RPBE_strain_percent_and_stress_GPa": "0.0 0.0; 1.4 0.32; 3.5 0.77; 7.0 1.42; 10.5 1.93; 12.2 2.08; 13.1 2.11; 14.0 2.08; 17.5 1.61", "at_the_highest_stress_r2SCAN": {"space_group": "C2/m (12)", "stresses_xx_yy_zz_yz_xz_xy_GPa_tension_positive": [0.0, 0.0, 0.0, 0.0, 2.69, 0.0], "bonds_in_the_cell_with_their_lengths_unstrained_and_here_ang": ["2 Au–Sn: 2.88 to 3.13", "2 Au–Au: 2.80 to 2.85", "4 Au–Sn: 2.88 to 2.92", "4 Au–Sn: 2.88 to 2.81", "2 Au–Sn: 2.88 to 2.77"], "structure": {"cell_ang": [[3.79, 2.179, 0.0], [-3.79, 2.179, 0.0], [0.732, 0.0, 5.643]], "atoms_ang": ["Au 0.000 0.000 0.000", "Au 0.366 0.000 2.821", "Sn -1.015 2.179 1.455", "Sn 1.747 2.179 4.188"]}}, "run_times": ["r²SCAN relaxation of the crystal, in VASP (4 atoms): 704 s on 16 vCPUs (AMD EPYC).", "r²SCAN relaxations along the path, in VASP, 6 runs (4 atoms): 1,233 to 2,172 s each on 16 vCPUs (AMD EPYC, Intel Xeon).", "r²SCAN phonons and stiffness of the unstrained crystal, in VASP (32 atoms): 10,975 s on 32 vCPUs (Intel Xeon).", "r²SCAN phonons and stiffness of the strained crystal, in VASP (12 atoms): 8,623 s on 32 vCPUs (AMD EPYC).", "PBEsol relaxation of the crystal, in VASP (4 atoms): 75 s on 16 vCPUs (AMD EPYC).", "PBEsol relaxations along the path, in VASP, 3 runs (4 atoms): 1,258 to 1,648 s each on 16 vCPUs (AMD EPYC).", "RPBE relaxation of the crystal, in VASP (4 atoms): 90 s on 16 vCPUs (AMD EPYC).", "RPBE relaxations along the path, in VASP, 3 runs (4 atoms): 617 to 2,017 s each on 16 vCPUs (AMD EPYC, Intel Xeon)."]}